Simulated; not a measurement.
{"formula": "Pd2Pt5Al", "space_group": "I4/mmm", "property": "plasma frequency and Fermi velocity", "method": {"name": "r²SCAN", "program": "The DFT code and BoltzTraP2 26.3.1", "known_error": "In our tests on 28 metals, its plasma frequencies missed the measured ones by 13% in the median and were mostly too high, most of all in the magnets Fe and FeSn, at 1.7 and 2.6 times the measured."}, "notes": ["BoltzTraP2 interpolated the bands from 2669 irreducible k-points. The sums over the Fermi surface are at 300 K, without spin–orbit coupling. The plasma frequency is Drude's, unscreened. All electrons are taken to have one mean free path λ, which isn't calculated. Correlations that make electrons heavier are left out."], "caution": "The crystal's structure or ground state is in some doubt; see the notes after the results.", "values": {"plasma_frequency_eV": 4.44, "rms_fermi_velocity_1e5_m_per_s": 3.49, "resistivity_times_mean_free_path_1e-16_ohm_m2": 10.5, "lowest_plasma_frequency_eV": 2.48, "highest_plasma_frequency_eV": 5.14, "resistivity_times_mean_free_path_along_best_axis_1e-16_ohm_m2": 8.11, "resistivity_times_mean_free_path_along_worst_axis_1e-16_ohm_m2": 26.1}, "structure": {"cell": {"a": 3.916, "c": 15.545}, "sites": [["Pd", "4e", 0, 0, 0.2464], ["Pt", "2a", 0, 0, 0], ["Pt", "8g", 0, 0.5, 0.1205], ["Al", "2b", 0, 0, 0.5]], "relaxed_in": "r²SCAN", "starting_structure": "a guess, made by putting other elements into another crystal's structure, and relaxing or resizing it with learned potentials"}, "ground_state": {"method": "r²SCAN", "program": "dft", "energy_above_hull_meV_per_atom": 0, "magnetic_order": "none"}, "notes_on_the_results": {"notes": ["The plasma frequency is 5.14 eV in the ab plane and 2.48 along c, with a root mean square of 4.44. On their own k-mesh, these sums have 0.92 states per eV and atom at the Fermi level.", "The resistivity times λ is 8.11 × 10⁻¹⁶ Ω m² in the ab plane and 26.1 along c, with a harmonic mean of 10.5.", "The remaining notes are on the crystal's structure and ground state.", "Learned potentials relaxed some other structures of this formula and put them higher, and DFT didn't calculate them, so one may still be lower."]}, "run_times": {"this_property": ["r²SCAN single point with band energies, 2 runs (8 atoms, 400 k-points): 13 s (bands at 65 k-points) and 19 s (bands at 161 k-points) on 4 vCPUs (AMD EPYC).", "r²SCAN single point with band energies, 9 runs (8 atoms, 400 k-points): from 10 s (bands at 320 k-points) to 18 s (bands at 1,066 k-points) on 16 vCPUs (AMD EPYC), summing to 2.0 min.", "BoltzTraP2, band interpolation and Boltzmann transport, 5 runs (8 atoms): from 5 s (7 bands, 65 irreducible k-points) to 49 s (8 bands, 2,669 irreducible k-points) on 4 vCPUs (AMD EPYC), summing to 80 s.", "Together these used 40 vCPU-minutes."]}}